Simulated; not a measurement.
{"material": "Ibam SiS₂(100) on F-43m CdTe(111)B", "family": "junctions of semiconductors and insulators", "design": {"substrate": "CdTe", "film": "SiS2", "fit": 1}, "method": "One abrupt interface between two stoichiometric slabs in vacuum, at 0 K, with the film strained to the substrate. Indices are on the axes of each space group's standard setting. Each crystal was relaxed beforehand in r²SCAN+rVV10 in VASP. The learned potential PET-MAD ranked its faces and endings, and with D3 chose the arrangement, and but for magnetic metals and some other magnets set the film's thinning and inner displacements and each slab's far face, which DFT holds as they are. r²SCAN+rVV10 in our DFT code (PAW, 480 eV, dipole correction) relaxed up to 6 Å on each side of the interface, and the same atoms of each slab alone, for up to three pairs of endings. The values are those of the pair with the highest work of separation less the cost of its two cuts, which is the potential's less what the bare slabs gain in DFT. Band edges are those of the unstrained bulk crystals in HSE06, plus any spin–orbit shift from r²SCAN in VASP, lined up by the atoms' potentials in each slab's middle, and followed to the interface along any field there.", "check_against_measurements": {"summary": "The valence offsets were compared with published measurements on 103 pairs, whatever face was measured, and the conduction offsets on 40, many of them derived from measured gaps. They were 0.91 and 0.93 eV off (root mean square). Half of the valence offsets were within 0.38 eV, but 19 missed by over 1 eV, and the worst by 3.9 eV. Sorted afterwards, those with a face that is said to be made neutral by a partly filled plane, or with a warning of a field, did no better than predicting no change, and those with a gap of over 6 eV were about 1.2 eV off. The work and the dipole are unchecked. About a fifth of the library was added after this comparison: most of its magnets, ordered alloys and semimetals, every crystal of over 24 atoms, and those with Pr, Nd or a noble gas.", "properties": {"valence offset": {"bar": "missed, with a mean error in a change of 0.92 eV, against a bar of 0.35 and 1.76 for predicting no change", "least_change_taken_as_resolved": "0.95 eV"}, "conduction offset": {"bar": "missed, with a mean error in a change of 0.70 eV, against a bar of 0.35 and 1.42 for predicting no change", "least_change_taken_as_resolved": "0.95 eV"}}}, "known_limit": "Our DFT code often warns that a k-mesh, which is shifted off Γ, lacks the crystal's symmetry. For 107 bulk crystals with that warning, the HSE06 gaps were within 0.1 eV of VASP's. Its effect on the slabs is untested.", "warnings": ["Nothing tests how far the two crystals would react in time, or whether this interface could be grown. Other faces, endings or oxygen contents can give very different values."], "caution": "Some of these results are doubtful; see the notes after them.", "substrate": {"formula": "CdTe", "space_group": "F-43m", "lattice_lengths_A": [6.527, 6.527, 6.527], "face": "(111)B", "cells_in_the_ending": 4, "outer_planes_before_relaxing": "Cd, Te₄ at 2.8 Å", "on_the_relaxed_bare_face": "each element's outermost atom lies at a depth of 0.0 Å for Cd and 0.6 Å for Te", "hse06_gap_eV": 1.29, "r2scan_rvv10_gap_without_spin_orbit_coupling_eV": 1.17, "spin_orbit_coupling_included": true, "bare_ionisation_energy_eV": 5.39, "bare_electron_affinity_eV": 4.09}, "film": {"formula": "SiS2", "space_group": "Ibam", "lattice_lengths_A": [5.58, 9.494, 5.525], "face": "(100)", "cells_in_the_ending": 1, "outer_planes_before_relaxing": "S₂, Si₂ at 1.2 Å, S₂ at 2.3 Å, S₂ at 2.8 Å", "on_the_relaxed_bare_face": "each element's outermost atom lies at a depth of 0.0 Å for S and 1.2 Å for Si", "note": "The lattice lengths are the unstrained crystal's, and the bare levels the strained film's.", "hse06_gap_eV": 3.88, "r2scan_rvv10_gap_without_spin_orbit_coupling_eV": 3.13, "spin_orbit_coupling_included": false, "bare_ionisation_energy_eV": 6.8, "bare_electron_affinity_eV": 2.92}, "fit": "3 cells of SiS₂(100) on 8 of CdTe(111)B, with [010] along [10-1], in 147.6 Å² and 222 atoms; the film is strained by −2.8% and −3.5% in the plane and +2.1% along its normal", "values": {"valence_offset_eV": -2.17, "conduction_offset_eV": 0.41, "work_of_separation_J_per_m2": 0.18, "shortest_distance_across_A": 2.76, "interface_dipole_eV": -0.76, "alignment": "straddling (type I), with the lower conduction edge in CdTe and the higher valence edge in CdTe"}, "standard_errors": {}, "definitions": {"valence_offset_eV": "The film's valence edge less the substrate's.", "conduction_offset_eV": "The film's conduction edge less the substrate's.", "work_of_separation_J_per_m2": "The energy to part the interface into two relaxed slabs, with the film still strained.", "shortest_distance_across_A": "The shortest distance between an atom of the substrate and one of the film.", "interface_dipole_eV": "How far joining raises the film's levels against the substrate's, from where a common vacuum level puts them."}, "search": ["the learned potential PET-MAD, with D3's dispersion, relaxed 32 placings of 2 pairs of endings, and has a work of separation of 0.22 J/m² for this one", "CdTe(111)B is made neutral by a partly filled outer plane, and ends, before relaxing and in 4 cells of its face, in Cd, Te₄ at 2.8 Å", "SiS₂ ends, before relaxing and in one cell of its face, in S₂, Si₂ at 1.2 Å, S₂ at 2.3 Å, S₂ at 2.8 Å"], "other_endings": ["in the same DFT with CdTe ending in Te₃, Cd₄ at 0.9 Å, which ranks 0.22 J/m² behind: valence offset −0.91 eV, conduction offset +1.67 eV, dipole −0.09 eV and work of separation 0.10 J/m², with a bare ionisation energy of 5.97 eV for CdTe and S–Te nearest across (its joined cell's furthest atom, of S, moved 1.39 Å; less sure, for a rearranged joined cell)"], "bonding": "shortest distance across 2.76 Å (S–Cd, the film's atom first); contacts within 1.17 times their covalent radii and 0.7 Å of both atoms' shortest: S–Cd 1.4 per nm² at 2.76 Å", "structure": {"cell_A": [[9.23, 0.0, 0.0], [0.0, 15.988, 0.0], [0.0, 0.0, 56.0]], "symbols": "Cd Cd Cd Te Te Te Te Cd Cd Cd Cd Te Te Te Te Cd Cd Cd Cd Te Te Te Te Cd Cd Cd Cd Te Te Te Te Cd Cd Cd Cd Te Te Te Te Cd Cd Cd Cd Te Te Te Te Cd Cd Cd Cd Te Te Te Te Cd Cd Cd Cd Te Te Te Te Cd Cd Cd Cd Te Te Te Te Cd Cd Cd Cd Te Te Te Te Cd Cd Cd Cd Te Te Te Te Cd Cd Cd Cd Te Te Te Te Cd S S Si Si S S S S Si Si S S S S Si Si S S S S Si Si S S S S Si Si S S S S Si Si S S S S Si Si S S S S Si Si S S S S Si Si S S S S Si Si S S S S Si Si S S S S Si Si S S S S Si Si S S S S Si Si S S S S Si Si S S S S Si Si S S S S Si Si S S S S Si Si S S S S Si Si S S S S Si Si S S S S Si Si S S", "substrate_atoms": 96, "positions_from_the_learned_potential_A": [[9.05, 15.89, 6.97], [2.31, 4.22, 6.97], [4.81, 15.89, 6.97], [2.32, 1.34, 7.02], [4.87, 5.19, 6.99], [6.93, 1.64, 7.0], [8.97, 5.19, 6.99], [2.31, 1.33, 9.87], [4.63, 5.32, 9.82], [6.92, 1.35, 9.82], [9.22, 5.32, 9.81], [4.62, 2.66, 10.79], [6.92, 6.66, 10.79], [0.0, 2.66, 10.79], [2.31, 6.66, 10.79], [4.62, 2.66, 13.62], [6.92, 6.66, 13.62], [0.0, 2.66, 13.62], [2.31, 6.66, 13.62], [6.92, 4.0, 14.56], [0.0, 7.99, 14.56], [2.31, 4.0, 14.56], [0.0, 0.0, 14.56], [6.92, 4.0, 17.38], [0.0, 7.99, 17.38], [2.31, 4.0, 17.38], [0.0, 0.0, 17.38], [0.0, 5.33, 18.33], [6.92, 1.33, 18.33], [4.62, 5.33, 18.33], [2.31, 1.33, 18.33], [0.0, 5.33, 21.15], [6.92, 1.33, 21.15], [4.62, 5.33, 21.15], [2.31, 1.33, 21.15], [2.3, 6.66, 22.02], [9.22, 2.67, 22.16], [6.93, 6.66, 22.05], [4.62, 2.66, 22.05], [2.12, 6.71, 24.83], [9.19, 2.46, 25.01], [7.03, 6.8, 24.88], [4.64, 2.76, 24.86], [4.55, 7.96, 25.78], [2.29, 4.0, 25.85], [0.0, 7.95, 26.17], [6.87, 4.12, 26.0], [4.53, 5.4, 26.97], [4.44, 7.9, 6.97], [6.92, 12.21, 6.97], [0.2, 7.89, 6.97], [6.93, 9.33, 7.02], [0.26, 13.18, 6.99], [2.31, 9.64, 7.0], [4.35, 13.18, 6.99], [6.92, 9.33, 9.87], [0.01, 13.32, 9.82], [2.31, 9.34, 9.82], [4.6, 13.32, 9.81], [0.0, 10.66, 10.79], [2.31, 14.66, 10.79], [4.62, 10.66, 10.79], [6.92, 14.66, 10.79], [0.0, 10.66, 13.62], [2.31, 14.66, 13.62], [4.62, 10.66, 13.62], [6.92, 14.66, 13.62], [2.31, 11.99, 14.56], [4.62, -0.0, 14.56], [6.92, 11.99, 14.56], [4.62, 7.99, 14.56], [2.31, 11.99, 17.38], [4.62, -0.0, 17.38], [6.92, 11.99, 17.38], [4.62, 7.99, 17.38], [4.62, 13.32, 18.33], [2.31, 9.33, 18.33], [0.0, 13.32, 18.33], [6.92, 9.33, 18.33], [4.62, 13.32, 21.15], [2.31, 9.33, 21.15], [0.0, 13.32, 21.15], [6.92, 9.33, 21.15], [6.93, 14.65, 22.02], [4.61, 10.65, 22.05], [2.3, 14.66, 22.05], [0.01, 10.66, 22.15], [7.09, 14.71, 24.82], [4.56, 10.74, 24.87], [2.17, 14.78, 24.88], [0.02, 10.45, 25.01], [9.2, 15.94, 26.17], [6.92, 11.99, 25.83], [4.66, 15.96, 25.76], [2.34, 12.11, 26.01], [4.68, 13.41, 26.94], [3.49, 7.83, 49.03], [5.8, 5.17, 49.01], [4.63, 6.5, 47.84], [4.64, 9.16, 47.84], [5.78, 7.83, 46.66], [3.47, 5.17, 46.67], [8.13, 5.16, 46.08], [1.16, 7.83, 46.08], [0.02, 9.16, 44.88], [0.03, 6.49, 44.88], [1.16, 5.16, 43.69], [8.11, 7.83, 43.7], [3.51, 7.82, 43.24], [5.77, 5.16, 43.24], [4.64, 6.49, 42.04], [4.64, 9.15, 42.04], [5.77, 7.82, 40.85], [3.51, 5.16, 40.85], [8.13, 5.16, 40.39], [1.15, 7.82, 40.39], [0.03, 9.15, 39.19], [0.03, 6.49, 39.19], [1.16, 5.16, 38.0], [8.12, 7.82, 38.0], [3.51, 7.82, 37.54], [5.77, 5.16, 37.54], [4.64, 6.49, 36.34], [4.64, 9.15, 36.34], [5.77, 7.82, 35.15], [3.51, 5.16, 35.15], [8.12, 5.17, 34.7], [1.2, 7.83, 34.68], [0.04, 9.16, 33.51], [0.04, 6.5, 33.52], [1.15, 5.17, 32.31], [8.14, 7.83, 32.32], [3.77, 7.92, 31.79], [5.83, 5.01, 31.75], [4.84, 6.52, 30.66], [4.92, 9.15, 30.5], [6.09, 7.72, 29.45], [3.75, 10.39, 29.22], [3.49, 13.16, 49.03], [5.8, 10.5, 49.01], [4.63, 11.83, 47.84], [4.64, 14.49, 47.84], [5.78, 13.16, 46.66], [3.47, 10.5, 46.67], [8.13, 10.49, 46.08], [1.16, 13.16, 46.08], [0.02, 14.49, 44.88], [0.03, 11.82, 44.88], [1.16, 10.49, 43.69], [8.11, 13.16, 43.7], [3.51, 13.15, 43.24], [5.77, 10.49, 43.24], [4.64, 11.82, 42.04], [4.64, 14.48, 42.04], [5.77, 13.15, 40.85], [3.51, 10.49, 40.85], [8.13, 10.49, 40.39], [1.15, 13.15, 40.39], [0.03, 14.48, 39.19], [0.03, 11.82, 39.19], [1.16, 10.49, 38.0], [8.12, 13.15, 38.0], [3.51, 13.15, 37.54], [5.77, 10.49, 37.54], [4.64, 11.82, 36.34], [4.64, 14.48, 36.34], [5.77, 13.15, 35.15], [3.51, 10.49, 35.15], [8.13, 10.49, 34.68], [1.17, 13.16, 34.68], [0.01, 14.49, 33.52], [0.03, 11.83, 33.49], [1.16, 10.49, 32.29], [8.13, 13.17, 32.29], [3.43, 12.97, 31.7], [6.05, 10.59, 31.57], [4.71, 11.8, 30.47], [4.42, 14.51, 30.65], [5.75, 13.35, 29.39], [3.19, 15.75, 29.47], [3.49, 2.5, 49.03], [5.8, 15.83, 49.01], [4.63, 1.17, 47.84], [4.64, 3.83, 47.84], [5.78, 2.5, 46.66], [3.47, 15.82, 46.67], [8.13, 15.82, 46.08], [1.16, 2.5, 46.08], [0.02, 3.83, 44.88], [0.03, 1.17, 44.88], [1.16, 15.82, 43.69], [8.11, 2.5, 43.7], [3.51, 2.49, 43.24], [5.77, 15.82, 43.24], [4.64, 1.16, 42.04], [4.64, 3.82, 42.04], [5.77, 2.49, 40.85], [3.51, 15.82, 40.85], [8.13, 15.82, 40.39], [1.15, 2.49, 40.39], [0.03, 3.82, 39.19], [0.03, 1.16, 39.19], [1.16, 15.81, 38.0], [8.12, 2.49, 38.0], [3.51, 2.49, 37.54], [5.77, 15.82, 37.54], [4.64, 1.16, 36.34], [4.64, 3.82, 36.34], [5.77, 2.49, 35.15], [3.51, 15.82, 35.15], [8.08, 15.81, 34.68], [1.14, 2.5, 34.71], [0.02, 3.83, 33.51], [0.0, 1.17, 33.53], [1.15, 15.83, 32.33], [8.12, 2.49, 32.3], [3.26, 2.58, 31.65], [5.51, 15.88, 31.82], [4.37, 1.16, 30.55], [4.58, 3.8, 30.53], [5.55, 2.4, 29.29], [3.51, 5.33, 29.44]], "relaxed_positions_A": [[9.05, 15.89, 6.97], [2.31, 4.22, 6.97], [4.81, 15.89, 6.97], [2.32, 1.34, 7.02], [4.87, 5.19, 6.99], [6.93, 1.64, 7.0], [8.97, 5.19, 6.99], [2.31, 1.33, 9.87], [4.63, 5.32, 9.82], [6.92, 1.35, 9.82], [9.22, 5.32, 9.81], [4.62, 2.66, 10.79], [6.92, 6.66, 10.79], [0.0, 2.66, 10.79], [2.31, 6.66, 10.79], [4.62, 2.66, 13.62], [6.92, 6.66, 13.62], [0.0, 2.66, 13.62], [2.31, 6.66, 13.62], [6.92, 4.0, 14.56], [0.0, 7.99, 14.56], [2.31, 4.0, 14.56], [0.0, 0.0, 14.56], [6.92, 4.0, 17.38], [0.0, 7.99, 17.38], [2.31, 4.0, 17.38], [0.0, 0.0, 17.38], [0.0, 5.33, 18.33], [6.92, 1.33, 18.33], [4.62, 5.33, 18.33], [2.31, 1.33, 18.33], [0.0, 5.33, 21.15], [6.92, 1.33, 21.15], [4.62, 5.33, 21.15], [2.31, 1.33, 21.15], [2.3, 6.66, 22.05], [9.22, 2.67, 22.16], [6.93, 6.66, 22.07], [4.62, 2.66, 22.06], [2.12, 6.71, 24.84], [9.19, 2.42, 24.97], [7.03, 6.8, 24.88], [4.64, 2.78, 24.85], [4.54, 7.99, 25.83], [2.27, 3.98, 25.9], [-0.0, 7.95, 26.2], [6.9, 4.09, 26.01], [4.55, 5.39, 26.88], [4.44, 7.9, 6.97], [6.92, 12.21, 6.97], [0.2, 7.89, 6.97], [6.93, 9.33, 7.02], [0.26, 13.18, 6.99], [2.31, 9.64, 7.0], [4.35, 13.18, 6.99], [6.92, 9.33, 9.87], [0.01, 13.32, 9.82], [2.31, 9.34, 9.82], [4.6, 13.32, 9.81], [0.0, 10.66, 10.79], [2.31, 14.66, 10.79], [4.62, 10.66, 10.79], [6.92, 14.66, 10.79], [0.0, 10.66, 13.62], [2.31, 14.66, 13.62], [4.62, 10.66, 13.62], [6.92, 14.66, 13.62], [2.31, 11.99, 14.56], [4.62, 0.0, 14.56], [6.92, 11.99, 14.56], [4.62, 7.99, 14.56], [2.31, 11.99, 17.38], [4.62, 0.0, 17.38], [6.92, 11.99, 17.38], [4.62, 7.99, 17.38], [4.62, 13.32, 18.33], [2.31, 9.33, 18.33], [0.0, 13.32, 18.33], [6.92, 9.33, 18.33], [4.62, 13.32, 21.15], [2.31, 9.33, 21.15], [0.0, 13.32, 21.15], [6.92, 9.33, 21.15], [6.93, 14.65, 22.04], [4.61, 10.65, 22.06], [2.3, 14.66, 22.07], [0.01, 10.66, 22.15], [7.1, 14.71, 24.84], [4.58, 10.76, 24.85], [2.19, 14.8, 24.88], [0.02, 10.41, 24.96], [9.22, 15.94, 26.2], [6.94, 11.98, 25.89], [4.67, 15.99, 25.82], [2.31, 12.09, 26.01], [4.67, 13.39, 26.86], [3.48, 7.84, 49.02], [5.79, 5.17, 49.01], [4.63, 6.51, 47.84], [4.63, 9.17, 47.84], [5.78, 7.84, 46.66], [3.47, 5.17, 46.67], [8.12, 5.17, 46.08], [1.16, 7.83, 46.08], [0.02, 9.17, 44.88], [0.02, 6.5, 44.88], [1.16, 5.17, 43.69], [8.11, 7.83, 43.7], [3.51, 7.83, 43.24], [5.77, 5.16, 43.24], [4.64, 6.5, 42.04], [4.64, 9.16, 42.04], [5.77, 7.83, 40.85], [3.51, 5.16, 40.85], [8.12, 5.16, 40.39], [1.15, 7.83, 40.39], [0.02, 9.16, 39.19], [0.02, 6.49, 39.19], [1.16, 5.16, 38.0], [8.12, 7.83, 38.0], [3.51, 7.83, 37.54], [5.77, 5.16, 37.54], [4.64, 6.5, 36.34], [4.64, 9.16, 36.34], [5.77, 7.83, 35.15], [3.51, 5.16, 35.15], [8.12, 5.17, 34.71], [1.19, 7.83, 34.7], [0.04, 9.16, 33.51], [0.04, 6.5, 33.52], [1.15, 5.17, 32.32], [8.13, 7.82, 32.33], [3.76, 7.92, 31.79], [5.84, 5.01, 31.74], [4.84, 6.52, 30.64], [4.92, 9.16, 30.5], [6.1, 7.74, 29.46], [3.75, 10.4, 29.23], [3.48, 13.17, 49.02], [5.79, 10.5, 49.01], [4.63, 11.84, 47.84], [4.63, 14.5, 47.84], [5.78, 13.17, 46.66], [3.47, 10.5, 46.67], [8.12, 10.5, 46.08], [1.16, 13.16, 46.08], [0.02, 14.5, 44.88], [0.02, 11.83, 44.88], [1.16, 10.5, 43.69], [8.11, 13.16, 43.7], [3.51, 13.16, 43.24], [5.77, 10.49, 43.24], [4.64, 11.82, 42.04], [4.64, 14.49, 42.04], [5.77, 13.16, 40.85], [3.51, 10.49, 40.85], [8.12, 10.49, 40.39], [1.15, 13.16, 40.39], [0.02, 14.49, 39.19], [0.02, 11.82, 39.19], [1.16, 10.49, 38.0], [8.12, 13.16, 38.0], [3.51, 13.16, 37.54], [5.77, 10.49, 37.54], [4.64, 11.82, 36.34], [4.64, 14.49, 36.34], [5.77, 13.16, 35.15], [3.51, 10.49, 35.15], [8.13, 10.5, 34.7], [1.16, 13.15, 34.7], [0.01, 14.49, 33.52], [0.03, 11.83, 33.49], [1.15, 10.49, 32.29], [8.13, 13.17, 32.3], [3.43, 12.98, 31.7], [6.03, 10.59, 31.6], [4.71, 11.81, 30.47], [4.43, 14.51, 30.63], [5.75, 13.34, 29.39], [3.18, 15.76, 29.48], [3.48, 2.51, 49.02], [5.79, 15.83, 49.01], [4.63, 1.18, 47.84], [4.63, 3.84, 47.84], [5.78, 2.51, 46.66], [3.47, 15.83, 46.67], [8.12, 15.83, 46.08], [1.16, 2.51, 46.08], [0.02, 3.84, 44.88], [0.02, 1.17, 44.88], [1.16, 15.83, 43.69], [8.11, 2.5, 43.7], [3.51, 2.5, 43.24], [5.77, 15.82, 43.24], [4.64, 1.17, 42.04], [4.64, 3.83, 42.04], [5.77, 2.5, 40.85], [3.51, 15.82, 40.85], [8.12, 15.82, 40.39], [1.15, 2.5, 40.39], [0.02, 3.83, 39.19], [0.02, 1.17, 39.19], [1.16, 15.82, 38.0], [8.12, 2.5, 38.0], [3.51, 2.5, 37.54], [5.77, 15.82, 37.54], [4.64, 1.17, 36.34], [4.64, 3.83, 36.34], [5.77, 2.5, 35.15], [3.51, 15.82, 35.15], [8.08, 15.82, 34.7], [1.14, 2.5, 34.72], [0.02, 3.83, 33.51], [0.01, 1.17, 33.52], [1.15, 15.83, 32.34], [8.12, 2.5, 32.31], [3.28, 2.59, 31.67], [5.52, 15.88, 31.81], [4.37, 1.16, 30.54], [4.57, 3.81, 30.52], [5.56, 2.41, 29.29], [3.52, 5.33, 29.44]], "largest_force_eV_per_A": 0.049}, "notes_on_the_results": {"warnings": ["CdTe's bare levels, and so the dipole, are those of its partly filled plane, and may be far from a real surface's. So may the line-up, where the crystals hardly bond.", "The joined cell has rearranged, moving an atom of Cd in CdTe by 3.3 Å, and another search could end elsewhere.", "Alone, the slab of CdTe has rearranged, moving an atom of Cd by 3.3 Å, much as in the joined cell. Its bare levels are that slab's, and the work is measured against it."]}, "run_times": ["structure search with the learned potential PET-MAD and D3 (222 atoms): 555 s on 16 vCPUs (Intel Xeon).", "r²SCAN+rVV10 potentials and edges of a bulk crystal in our DFT code, 2 runs (2 to 6 atoms): 4 s each on 16 vCPUs (AMD EPYC).", "HSE06 band edges of a bulk crystal in our DFT code, 2 runs (2 to 6 atoms): 7 to 9 s each on 16 vCPUs (AMD EPYC).", "r²SCAN+rVV10 relaxation of a slab in our DFT code, 5 runs (96 to 222 atoms): 66 to 953 s each on 16 vCPUs (AMD EPYC).", "r²SCAN+rVV10 single point of a slab in our DFT code, 5 runs (96 to 222 atoms): 35 to 390 s each on 16 vCPUs (AMD EPYC, Intel Xeon)."]}